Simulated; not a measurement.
{"material": "amorphous Mg₅₁Si₄₉ oxide", "family": "silicate, aluminate and oxynitride glasses", "design": {"Al": 0, "Mg": 51, "Sr": 0, "La": 0, "Y": 0, "Sc": 0, "Ta": 0, "Ti": 0, "nitrogen": 0}, "nominal_atomic_percent": {"Mg": 20.48, "Si": 19.68, "O": 59.84}, "method": "One small cell of this glass, which a learned potential quenched from the melt. r²SCAN in the DFT code relaxed the atoms without spin, in a cell whose volume the potential had set, and HSE06 was run on the result. A gap lies between a cell's highest filled and lowest empty levels at Γ, so tail and defect states count. The formation energy is from the elements' crystals and O₂ and N₂ molecules, with no correction. The quench is many orders of magnitude faster than any real melt's, and the glass has no hydrogen or pores, so a deposited film may be denser or lighter. This composition may crystallise or unmix when it is really melted.", "check_against_measurements": "None of these values has been checked against measurements.", "atoms_in_the_cell": {"Mg": 17, "O": 49, "Si": 16}, "shows_crystalline_order": false, "formation_energy_ev_per_atom": -2.933, "r2scan_gap_ev": 4.142, "hse06_gap_ev": 5.267, "relaxation": {"converged": true, "steps": 4, "energy_change_ev": -0.07, "largest_force_left_ev_per_angstrom": 0.032}, "structure_from_the_learned_potential": {"cubic_cell_side_angstrom": 10.14, "positions_angstrom": {"Mg": [[6.019, 6.303, 8.61], [4.938, 0.217, 3.056], [4.009, 4.923, 2.583], [2.965, 0.626, 0.704], [7.428, 1.203, 1.521], [7.522, 4.065, 3.383], [4.399, 2.663, 5.246], [7.726, 1.124, 4.507], [2.16, 3.536, 0.403], [8.114, 6.286, 5.684], [3.183, 9.803, 5.485], [3.984, 3.473, 8.477], [4.095, 8.395, 8.146], [0.716, 1.096, 5.3], [8.701, 10.038, 8.367], [9.921, 3.128, 2.466], [1.021, 8.436, 9.828]], "O": [[6.877, 2.906, 0.134], [4.455, 8.795, 4.31], [0.17, 6.857, 1.014], [4.26, 3.744, 0.409], [1.026, 2.341, 3.812], [0.4, 0.97, 8.567], [1.306, 7.319, 3.307], [8.083, 4.304, 5.355], [2.66, 2.15, 1.784], [6.962, 9.817, 3.028], [4.382, 6.092, 4.759], [7.694, 6.672, 7.525], [8.189, 3.157, 7.854], [6.736, 7.385, 4.208], [5.826, 1.885, 8.051], [9.844, 6.987, 5.422], [2.373, 9.303, 8.568], [2.557, 7.504, 0.921], [5.967, 1.476, 5.426], [7.882, 7.477, 1.916], [8.897, 4.985, 2.247], [2.904, 1.698, 9.146], [0.154, 5.981, 8.238], [2.083, 5.108, 1.855], [4.529, 6.688, 7.291], [1.246, 9.292, 5.045], [2.137, 4.328, 8.675], [8.209, 6.113, 9.906], [3.434, 3.615, 3.862], [8.636, 0.659, 0.093], [9.166, 8.806, 3.791], [9.096, 1.826, 5.755], [2.187, 1.086, 6.613], [1.04, 0.006, 0.72], [0.276, 2.646, 0.623], [4.698, 6.978, 2.387], [4.17, 4.074, 6.531], [7.333, 10.045, 7.073], [4.203, 9.446, 1.437], [3.438, 1.123, 4.129], [5.891, 4.257, 2.344], [4.923, 7.566, 9.822], [8.217, 2.279, 2.978], [5.511, 1.671, 1.815], [4.644, 9.869, 6.986], [2.19, 5.77, 6.458], [5.882, 4.419, 8.486], [9.426, 8.304, 8.847], [0.277, 3.916, 6.688]], "Si": [[8.933, 6.798, 8.554], [7.71, 8.393, 3.226], [1.538, 6.605, 1.891], [4.179, 7.896, 1.064], [2.032, 0.738, 8.165], [8.931, 3.318, 6.377], [5.045, 7.368, 3.997], [0.053, 1.137, 0.095], [1.214, 4.972, 7.521], [0.376, 8.06, 4.479], [5.561, 3.158, 1.175], [2.59, 2.329, 3.362], [8.78, 6.271, 1.289], [6.773, 3.12, 8.633], [3.816, 5.635, 6.287], [5.954, 0.676, 6.889]]}}, "structure_relaxed_by_dft": {"cubic_cell_side_angstrom": 10.14, "positions_angstrom": {"Mg": [[6.01, 6.308, 8.583], [4.929, 0.214, 3.062], [3.998, 4.917, 2.586], [2.97, 0.639, 0.717], [7.424, 1.213, 1.505], [7.536, 4.057, 3.386], [4.404, 2.658, 5.246], [7.726, 1.121, 4.495], [2.156, 3.54, 0.398], [8.107, 6.284, 5.705], [3.172, 9.816, 5.465], [3.998, 3.457, 8.479], [4.083, 8.406, 8.135], [0.72, 1.136, 5.322], [8.716, 10.016, 8.376], [9.929, 3.11, 2.454], [1.015, 8.459, 9.855]], "O": [[6.863, 2.894, 0.141], [4.453, 8.778, 4.314], [0.177, 6.878, 1.035], [4.254, 3.764, 0.435], [1.032, 2.334, 3.806], [0.406, 0.941, 8.569], [1.319, 7.337, 3.327], [8.071, 4.311, 5.355], [2.661, 2.168, 1.78], [6.941, 9.808, 3.018], [4.392, 6.07, 4.731], [7.703, 6.673, 7.548], [8.162, 3.172, 7.844], [6.742, 7.373, 4.191], [5.798, 1.913, 8.041], [9.813, 6.998, 5.402], [2.365, 9.284, 8.562], [2.554, 7.511, 0.913], [5.974, 1.456, 5.423], [7.887, 7.476, 1.893], [8.907, 4.988, 2.265], [2.921, 1.677, 9.147], [0.175, 5.984, 8.22], [2.086, 5.123, 1.874], [4.536, 6.704, 7.25], [1.219, 9.307, 5.068], [2.147, 4.306, 8.655], [8.246, 6.071, 9.916], [3.433, 3.605, 3.86], [8.651, 0.652, 0.098], [9.153, 8.833, 3.775], [9.079, 1.83, 5.751], [2.2, 1.097, 6.615], [1.049, 0.019, 0.74], [0.291, 2.643, 0.613], [4.694, 6.974, 2.372], [4.188, 4.073, 6.53], [7.329, 10.046, 7.107], [4.197, 9.444, 1.437], [3.439, 1.126, 4.123], [5.893, 4.251, 2.367], [4.92, 7.573, 9.808], [8.215, 2.271, 2.971], [5.503, 1.679, 1.836], [4.638, 9.881, 6.978], [2.2, 5.761, 6.447], [5.864, 4.434, 8.51], [9.433, 8.285, 8.875], [0.269, 3.904, 6.682]], "Si": [[8.95, 6.778, 8.568], [7.707, 8.397, 3.204], [1.543, 6.621, 1.907], [4.176, 7.897, 1.058], [2.04, 0.728, 8.165], [8.915, 3.318, 6.377], [5.048, 7.361, 3.983], [0.062, 1.138, 0.095], [1.22, 4.956, 7.507], [0.36, 8.074, 4.477], [5.55, 3.164, 1.189], [2.588, 2.323, 3.353], [8.798, 6.261, 1.294], [6.757, 3.138, 8.643], [3.824, 5.622, 6.274], [5.959, 0.679, 6.896]]}}, "run_times": ["a learned potential's quench at 7 K/ps in LAMMPS, 4 melts to a run, 4 runs (401 atoms): 2,992 to 4,468 s each on 4 vCPUs (AMD EPYC, Intel Xeon).", "a learned potential's quench of 6 small cells in LAMMPS (80 atoms): 275 s on 4 vCPUs (AMD EPYC).", "r²SCAN relaxation, 6 runs (80 to 82 atoms): 17 to 78 s each on 16 vCPUs (Intel Xeon).", "r²SCAN single point, 6 runs (80 to 82 atoms): 5 to 18 s each on 16 vCPUs (AMD EPYC, Intel Xeon).", "HSE06 single point, 6 runs (80 to 82 atoms): 11 to 37 s each on 16 vCPUs (AMD EPYC, Intel Xeon)."]}